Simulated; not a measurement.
{"formula": "Sr8AlRh3O16", "space_group": "I-42m", "property": "orbital make-up of the electronic states", "method": {"name": "r²SCAN, with Löwdin's projections of the states", "program": "our DFT code", "known_error": "In our tests on 61 crystals, our DFT code and VASP agreed within 0.05 eV on a centre and 1 point on a share nine times in ten, but another choice of orbitals often changes a share by 10 to 60% of itself, and typically moves a centre by 0.1 eV, or by 0.3 for an early metal's d and 0.7 for a metal's p."}, "notes": ["Our DFT code projects the states on free atoms' orbitals, made orthogonal by Löwdin's method, and our own script averages over energy, so counts and shares are approximate.", "A shell's centre is the mean energy of the middle 80% of its filled states, over all its element's atoms, and its marks are the means around their 10% and 90% points. Its count includes its share of the bonds, so a formally empty shell has one too.", "What a shell has below the lowest energy that is counted, as in the 2s bands of N, O and F, is left out, so its count can be short.", "Energies are from the Fermi level, and states are counted down to −12 eV. A shell may have gaps between its marks, so its centre is a mean and needn't be a level. Weight in a distant band can pull a mark far out, and the centre too.", "Densities of states are of both spins, and are converged to about 5%, except beside narrow peaks and in dips. Those at the Fermi level are averaged over about 0.1 eV, so beside a steep edge they take in its tail.", "The rest of the states lies in shells that aren't named, such as most elements' outer s, or in no orbital, as between the atoms. Most metals' empty p shells aren't projected on, so their neighbours' counts and shares take in part of that weight.", "The empty d shell of Sr is projected on for the shares, and not for the counts.", "The d shell of Sr is wide enough to take in part of the neighbours' states, so its weight at the Fermi level can be too high.", "The remaining notes are on the crystal's structure and ground state.", "Without a U, r²SCAN can turn an insulating oxide or halide with moments into a metal.", "r²SCAN can give a metal moments that are too large, or that the real one lacks, and can choose the wrong order."], "caution": "The crystal's structure or ground state is in some doubt; see the notes after the results.", "structure": {"cell": {"a": 5.439, "c": 25.422}, "sites": [["Sr", "4e", 0, 0, 0.1731], ["Sr", "4e", 0, 0, 0.3247], ["Sr", "8h", 0, 0.5, 0.0706], ["Al", "2a", 0, 0, 0], ["Rh", "2b", 0, 0, 0.5], ["Rh", "4d", 0, 0.5, 0.25], ["O", "4e", 0, 0, 0.0757], ["O", "4e", 0, 0, 0.4212], ["O", "8h", 0, 0.5, 0.169], ["O", "8i", 0.2013, 0.2013, 0.2495], ["O", "8i", 0.2471, 0.2471, 0]], "relaxed_in": "r²SCAN", "starting_structure": "a guess, made by putting other elements into another crystal's structure, and relaxing or resizing it with learned potentials"}, "values": {"filled_shells": {"Al 3p": {"electrons_per_atom": 0.6, "centre_eV": -4.46, "lower_mark_eV": -6.7, "upper_mark_eV": -2.1}, "Rh 4d": {"electrons_per_atom": 6.9, "centre_eV": -3.81, "lower_mark_eV": -6.5, "upper_mark_eV": -0.4}, "O 2p": {"electrons_per_atom": 5.1, "centre_eV": -2.82, "lower_mark_eV": -5.7, "upper_mark_eV": -1.0}}, "states_at_the_fermi_level_per_eV_per_atom": 0.38, "mean_states_per_eV_per_atom_in_ranges_from_the_fermi_level": {"−1.5 to 0 eV": 0.54, "−0.3 to 0 eV": 0.34, "0 to 0.3 eV": 0.31, "0 to 1.5 eV": 0.11}, "shares_at_the_fermi_level_percent": {"Rh 4d": 50, "O 2p": 44, "Sr 4d": 3, "the rest": 3}, "states_at_the_fermi_level_per_eV_per_atom_of_its_element": {"Sr 4d": 0.046, "Al 3p": 0.009, "Rh 4d": 1.78, "O 2p": 0.29}}, "ground_state": {"method": "r²SCAN", "program": "our DFT code", "energy_above_hull_meV_per_atom": 0, "magnetic_order": "antiferromagnetic", "kind_of_order_is_decided_in_this_method": false}, "notes_on_the_results": {"notes": ["Within 1.5 eV of the Fermi level the density of states, per eV and atom and averaged over about 0.1 eV, is highest (0.89) at the lower end of that range. Within 1.5 eV of the Fermi level it is lowest (0.007) at +0.80 eV.", "The remaining notes are on the crystal's structure and ground state.", "The magnetic order is undecided, since the lowest states are too close to rank with confidence.", "In its magnetic order, a distortion strains the crystal by up to 0.3% and shifts atoms by up to 0.01 Å, which is averaged out in the structure that is given.", "The ground state leaves out spin–orbit coupling, which is strong on Rh, and can change or remove the moments, and with them the order and any gap."]}, "run_times": {"this_property": ["Our DFT code, r²SCAN single point with density of states, 2 runs (56 atoms, 147 k-points, 432-point k-mesh for the density of states, spin-polarised): 23 to 24 min each on 16 vCPUs (AMD EPYC).", "Of these, the runs added for the analysis of the shells (methods run: r²SCAN) used 6.4 vCPU-hours.", "Of these, the runs added for the analysis of the Fermi level (methods run: r²SCAN) used 6.1 vCPU-hours.", "A calculation may also rest on runs that weren't added for it."]}}